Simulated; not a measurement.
{"formula": "BaIn2Te4", "space_group": "P4/nbm", "property": "band gap", "method": {"name": "HSE06, without phonons or spin–orbit coupling, but for the values that name the coupling", "program": "dft", "known_error": "In our tests on 150 semiconductors to which it gave 1 to 4 eV, HSE06 missed the measured gap by 0.3 eV on average, and was up to about 1 eV too narrow in ionic ones."}, "notes": ["The change that spin–orbit coupling makes to the gap is from HSE06 made self-consistent with it.", "In our tests on 16 gaps under 4 eV, HSE06 with the coupling was 0.2 eV narrower than measured on average, and it can be 1 eV narrower in an ionic crystal."], "structure": {"origin_choice": 2, "cell": {"a": 8.568, "c": 7.141}, "sites": [["Ba", "2a", 0.25, 0.25, 0], ["In", "2c", 0.75, 0.25, 0], ["In", "2d", 0.75, 0.25, 0.5], ["Te", "8m", 0.0703, 0.9297, 0.25]], "relaxed_in": "r²SCAN+rVV10", "starting_structure": "a guess, made by putting other elements into another crystal's structure, and relaxing or resizing it with learned potentials"}, "values": {"band_gap_eV": 1.49, "gap_type": "indirect", "valence_top_at": "Γ", "conduction_bottom_at": "Z", "least_direct_gap_eV": 1.55, "least_direct_gap_at": "Γ", "band_gap_with_spin_orbit_eV": 1.23, "least_direct_gap_with_spin_orbit_eV": 1.3}, "ground_state": {"method": "r²SCAN+rVV10", "program": "dft", "energy_above_hull_meV_per_atom": 0, "band_gap_eV": 1.21, "band_gap_with_spin_orbit_eV": 0.97, "magnetic_order": "none"}, "run_times": {"this_property": ["HSE06 single point with band energies (14 atoms, 36 k-points, bands at 3 k-points): 42 s on 16 vCPUs (AMD EPYC).", "HSE06 single point (14 atoms, 8 k-points): 11 s on 16 vCPUs (AMD EPYC).", "HSE06+SOC single point (14 atoms, 8 k-points): 99 s on 16 vCPUs (AMD EPYC).", "Together these used 41 vCPU-minutes."]}}